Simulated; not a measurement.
{"reaction": "Pt(OH)F5 + H2O → Pt(OH)2F4 + HF", "what": "Protolysis in the gas: the OH of H2O takes the place of F on Pt, and that leaves with its H.", "about": "One reaction of two uncharged molecules in the gas. The first is a precursor for atomic layer or chemical vapour deposition, a fragment of one or the product of its earlier exchanges, and the other a co-reactant, etchant, by-product or radical that it may meet. Such reactions run where doses overlap, and are only analogues of those on a surface. The reaction was listed by rule, so the same pair may react faster in another way, and its molecules may never have been made. Each is taken as a monomer, though some, such as BH3 and many of Al's, dimerise. Formulas show which atoms are joined, and no multiple bonds.", "method": {"program": "PySCF 2.15.1, in Gaussian basis sets with density fitting. Elements beyond Kr have scalar-relativistic core potentials, and lighter ones no relativity.", "search": "The learned potential OrbMol-v2 searched each molecule's shapes, conformers and spins. It sought the path from random guesses with the bonds half made, and by drawing the free molecules together, and followed each saddle down on both sides. Isomers of one complex are taken to interconvert freely.", "structures": "The lowest few forms of each molecule and the lowest path's saddles were relaxed in ωB97X-D3(BJ), in def2-TZVP with def2-SVP on C and H. So were that path's intermediates, and the reactants' complex and the deepest one where the potential binds them by over 34 kJ/mol, in one whole spin. That functional also gave the harmonic vibrations (by finite differences), the dipoles, the Mayer bond orders and the Hirshfeld charges, whose free atoms are spherical, spin-restricted Hartree–Fock ones.", "energies": "Single points on those structures in def2-TZVPD, with no counterpoise correction. ωB97M-V is the main method, and each molecule has the spin that is lowest in it. Open shells are unrestricted, and so is a singlet saddle, pair's complex or molecule with a partly filled d shell, where ωB97X-D3(BJ) finds that lower. Those states were tested for stability only in that functional, from which the others start. The d⁰ molecules of Cr, Ru and Os were tested too, unless a doubt says otherwise, but are taken as open shells only where all four functionals prefer that by 8 kJ/mol or more, since exact exchange favours it. Other singlet molecules are restricted and untested. r²SCAN has no exact exchange, and usually puts barriers too low. Spin–orbit coupling is left out, but for the levels of free O, OH and halogen atoms, which are from separate first-order PBE0 runs in our DFT code.", "CCSD(T)": "On restricted Hartree–Fock orbitals with a frozen core, in def2-TZVPP, plus MP2's change on going to def2-QZVPP. It isn't extrapolated to a complete basis. Transition metals' outer s and p shells, and the d shells of Ga to Br and In to I, are correlated in these valence bases with no counterpoise correction, which overbinds their saddles and complexes (by up to 26 kJ/mol, or 39%, in a few tests in MP2).", "thermal_terms": "Ideal gases at 1 bar, of rigid rotors with unscaled harmonic vibrations, each in one conformer. The entropy of modes under about 100 cm⁻¹ is damped by Grimme's formula. All the methods share these terms.", "rates": "Transition-state theory from the free reactants over each saddle, with Eckart's tunnelling. That is in series with their meeting, as hard spheres 5 Å across, and with the products' parting, by detailed balance with such a meeting (or for a single product, with its falling apart at kT/h). They're forward rates, in the limit of high pressure, with any complex in a steady state. An error of 10 kJ/mol changes one eightfold at 300 °C. The shared entropies' error can be tenfold too, and isn't in the spread."}, "known_errors": ["Against measurements on small molecules, ωB97M-V missed three of our five marks. Its reaction enthalpies are off by 7 kJ/mol on average (8%) in 27 cases with no transition metal, which passed, and by 20 (24%) in 14 with one, which missed. Its 16 rates of abstraction are off threefold on average, which passed. Its 12 other rates are off twentyfold, and their changes between like cases by 106%, which missed. The worst are its only two of transition metals: Ti(NMe2)4 with NH3 is ten million times too slow, for no known reason, and Fe(CO)4 with H2, which changes spin, 20,000 times too fast. Its 20 activation energies are off by 7 kJ/mol (42%), which missed. In that order CCSD(T), which lacks that Ti case, is off by 6%, 16%, elevenfold, eightfold and 21%. Four more cases have no calculated rate. Nearly all the rates are of silanes and germanes, and none is of Mo, W, Ru, Rh or Ir, nor of an exchange between centres, a silylation, an addition to an oxo or a transfer of O.", "In 47 random cases with a rate, most of them small, a separate search from other random starts gave one over ten times higher in 1 (2%), by 300,000 times, and over ten times lower in 2.", "DFT refines only the potential's lowest saddle for a stage, unless that fails. "], "molecules": {"Pt(OH)F5": {"spin": "triplet", "other_spins_over_it_kJ_mol": {"singlet, as one determinant that mixes spins (⟨S²⟩ is 1.01 in ωB97M-V), so the pure spin's gap can be twice this": {"ωB97M-V": 9.3, "PW6B95-D3(BJ)": 10.1, "PBE0-D3(BJ)": 11.3, "r²SCAN-D4": 12.5}}, "reacting_bonds": ["Pt–F 1.87 Å, order 0.81"], "charges_e": ["Pt +0.97"], "dipole_D": 4.29, "symmetry_number": 1}, "H2O": {"spin": "singlet", "reacting_bonds": ["H–O 0.96 Å, order 1.00"], "dipole_D": 2.05, "symmetry_number": 2}, "Pt(OH)2F4": {"spin": "triplet", "other_spins_over_it_kJ_mol": {"singlet, as one determinant that mixes spins (⟨S²⟩ is 1.01 in ωB97M-V), so the pure spin's gap can be twice this": {"ωB97M-V": 8.1, "PW6B95-D3(BJ)": 8.0, "PBE0-D3(BJ)": 9.0, "r²SCAN-D4": 10.4}}, "reacting_bonds": ["Pt–O 1.88 Å, order 1.09"], "charges_e": ["Pt +0.92"], "dipole_D": 3.23, "symmetry_number": 2}, "HF": {"spin": "singlet", "reacting_bonds": ["H–F 0.93 Å, order 0.97"], "dipole_D": 1.9, "symmetry_number": 1}}, "reaction_enthalpy_at_298_K_kJ_mol": {"ωB97M-V": -68.8, "PW6B95-D3(BJ)": -68.8, "PBE0-D3(BJ)": -68.0, "r²SCAN-D4": -56.8, "CCSD(T)": -77.1, "range": "20.3 kJ/mol, 30% of their mean size", "signs": "agree"}, "of_which_zero_point_kJ_mol": -0.2, "reaction_entropy_at_298_K_J_mol_K": -19.6, "ωB97M-V_reaction_free_energy_at_1_bar_kJ_mol": {"100 °C": -61.5, "200 °C": -59.7, "300 °C": -58.0, "400 °C": -56.3}, "paths": [{"whole_spin": "triplet", "tries": 336, "path": "The lowest found. A lower one may exist.", "stages": [{"saddle_between": "the reactants' complex and an intermediate that of the reacting bonds has only the old Pt–F and the new H–F, by descents in DFT", "imaginary_mode_cm-1": "86i", "enthalpy_over_the_free_reactants_at_298_K_kJ_mol": {"ωB97M-V": 9.9, "PW6B95-D3(BJ)": 33.6, "PBE0-D3(BJ)": 40.6, "r²SCAN-D4": 81.5, "CCSD(T)": 22.4, "range": "71.6 kJ/mol, 190% of their mean size", "signs": "agree"}, "of_which_zero_point_kJ_mol": -2.4, "entropy_at_298_K_J_mol_K": -119.5, "parting": ["Pt–F 2.13 Å, order 0.31", "H–O 3.60 Å, order 0.00"], "forming": ["Pt–O 3.93 Å, order 0.00", "H–F 0.95 Å, order 0.88"], "charge_on_the_first_reactants_atoms_e": -0.19, "spin_on_them": 1.0, "structure_Å": "Pt 0.00 0.00 0.00; F -0.67 -0.41 -1.71; F 1.10 1.32 -0.87; F -1.38 1.17 0.43; F 1.68 -1.20 -0.53; F -1.02 -1.40 0.71; O 0.77 0.41 1.65; H 0.17 1.02 2.14; O 3.06 2.26 0.96; H 2.39 2.24 0.24; H 2.18 -0.59 -1.06"}, {"saddle_between": "an intermediate that of the reacting bonds has only the old Pt–F and the new H–F and the products' complex, by descents in DFT", "imaginary_mode_cm-1": "149i", "enthalpy_over_the_free_reactants_at_298_K_kJ_mol": {"ωB97M-V": 18.3, "PW6B95-D3(BJ)": 42.5, "PBE0-D3(BJ)": 51.9, "r²SCAN-D4": 87.2, "CCSD(T)": 21.9, "range": "68.9 kJ/mol, 155% of their mean size", "signs": "agree"}, "of_which_zero_point_kJ_mol": -0.2, "entropy_at_298_K_J_mol_K": -125.3, "parting": ["Pt–F 2.48 Å, order 0.19", "H–O 3.39 Å, order 0.00"], "forming": ["Pt–O 2.73 Å, order 0.18", "H–F 0.95 Å, order 0.87"], "charge_on_the_first_reactants_atoms_e": -0.23, "spin_on_them": 1.01, "structure_Å": "Pt 0.00 0.00 0.00; F -0.71 -0.74 -2.26; F 0.11 1.61 -0.94; F -1.23 0.83 1.23; F 1.38 -0.78 -1.11; F -0.43 -1.69 0.68; O 1.24 0.41 1.26; H 0.71 0.88 1.96; O -2.64 -0.41 -0.58; H -2.87 0.10 0.24; H 0.22 -0.95 -2.31"}], "lowest_complexes_found": [{"what": "the products' complex", "enthalpy_over_the_free_reactants_at_298_K_kJ_mol": {"ωB97M-V": -97.6, "PW6B95-D3(BJ)": -78.6, "PBE0-D3(BJ)": -79.1, "r²SCAN-D4": -54.5, "range": "43.1 kJ/mol, 56% of their mean size", "signs": "agree"}, "entropy_at_298_K_J_mol_K": -137.3, "parting": ["Pt–F 3.33 Å, order 0.03", "H–O 2.57 Å, order 0.00"], "forming": ["Pt–O 1.99 Å, order 0.68", "H–F 0.97 Å, order 0.83"], "other_bonds_between_the_two": ["F–H 1.57 Å, order 0.14", "F–H 1.53 Å, order 0.14"], "charge_on_the_first_reactants_atoms_e": -0.31, "spin_on_them": 1.1}, {"what": "the reactants' complex", "enthalpy_over_the_free_reactants_at_298_K_kJ_mol": {"ωB97M-V": -64.4, "PW6B95-D3(BJ)": -47.8, "PBE0-D3(BJ)": -43.2, "r²SCAN-D4": -24.4, "range": "40.0 kJ/mol, 89% of their mean size", "signs": "agree"}, "entropy_at_298_K_J_mol_K": -147.3, "parting": ["Pt–F 1.97 Å, order 0.56", "H–O 1.06 Å, order 0.76"], "forming": ["Pt–O 3.05 Å, order 0.03", "H–F 1.40 Å, order 0.23"], "other_bonds_between_the_two": ["F–O 2.10 Å, order 0.32"], "charge_on_the_first_reactants_atoms_e": -0.34, "spin_on_them": 1.23}]}], "rates": {"°C": [100, 200, 300, 400], "log10_rate_constant_cm3_per_molecule_and_s": {"ωB97M-V": [-15.6, -14.9, -14.5, -14.1], "PW6B95-D3(BJ)": [-19.0, -17.6, -16.6, -16.0], "PBE0-D3(BJ)": [-20.3, -18.6, -17.5, -16.7], "r²SCAN-D4": [-25.3, -22.5, -20.8, -19.5], "CCSD(T)": [-16.3, -15.5, -14.9, -14.5], "range": [9.7, 7.6, 6.3, 5.4]}, "ωB97M-V_log10_chance_per_collision": [-6.3, -5.7, -5.3, -5.0], "ωB97M-V_limited_at_300_°C_by": "a saddle", "ωB97M-V_tunnelling_factor_at_the_highest_saddle": [1.0, 1.0, 1.0, 1.0]}, "doubts": ["An open 5d shell has strong spin–orbit coupling, which is left out, and can move these energies by tens of kJ/mol.", "Some of these results are doubtful; see the notes after them."], "notes_on_the_results": {"doubts": ["CCSD(T) is unsure for Pt(OH)2F4, whose T1 diagnostic is 0.064."]}, "run_times": ["search over shapes, conformers and spins, with the learned potential OrbMol-v2, 4 runs (2 to 9 atoms): 12 to 92 s each on 4 vCPUs (AMD EPYC, Intel Xeon).", "ωB97X-D3(BJ) relaxations and vibrations, and single points in four functionals, in PySCF, 2 runs (8 to 9 atoms): 2,924 to 7,893 s each on 16 vCPUs (AMD EPYC, Intel Xeon).", "ωB97X-D3(BJ) relaxations and vibrations, and single points in four functionals, in PySCF, 2 runs (2 to 3 atoms): 10 to 18 s each on 4 vCPUs (AMD EPYC).", "search for a reaction's path, with the learned potential OrbMol-v2, 2 runs (11 atoms): 253 to 643 s each on 16 vCPUs (AMD EPYC).", "ωB97X-D3(BJ) saddle search and vibrations, and single points in four functionals, in PySCF, 2 runs (11 atoms): 4,618 to 7,091 s each on 8 vCPUs (AMD EPYC).", "ωB97X-D3(BJ) relaxation of a complex, its vibrations, and single points in four functionals, in PySCF, 3 runs (11 atoms): 1,449 to 4,641 s each on 8 vCPUs (AMD EPYC).", "CCSD(T) in a triple-zeta basis, and MP2 in that and a quadruple-zeta one, in PySCF, 3 runs (9 to 11 atoms): 6,673 to 23,556 s each on 32 vCPUs (AMD EPYC, Intel Xeon).", "CCSD(T) in a triple-zeta basis, and MP2 in that and a quadruple-zeta one, in PySCF (8 atoms): 6,485 s on 16 vCPUs (AMD EPYC).", "CCSD(T) in a triple-zeta basis, and MP2 in that and a quadruple-zeta one, in PySCF, 2 runs (2 to 3 atoms): 4 to 5 s each on 4 vCPUs (AMD EPYC)."]}